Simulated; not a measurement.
{"formula": "Nb10Ge6B", "space_group": "P-31m", "property": "orbital make-up of the electronic states", "method": {"name": "r²SCAN, with Löwdin's projections of the states", "program": "our DFT code", "known_error": "In our tests on 61 crystals, our DFT code and VASP agreed within 0.05 eV on a centre and 1 point on a share nine times in ten, but another choice of orbitals often changes a share by 10 to 60% of itself, and typically moves a centre by 0.1 eV, or by 0.3 for an early metal's d and 0.7 for a metal's p."}, "notes": ["Our DFT code projects the states on free atoms' orbitals, made orthogonal by Löwdin's method, and our own script averages over energy, so counts and shares are approximate.", "A shell's centre is the mean energy of the middle 80% of its filled states, over all its element's atoms, and its marks are the means around their 10% and 90% points. Its count includes its share of the bonds, so a formally empty shell has one too.", "Energies are from the Fermi level, and states are counted down to −17 eV. A shell may have gaps between its marks, so its centre is a mean and needn't be a level. Weight in a distant band can pull a mark far out, and the centre too.", "Densities of states are of both spins, and are converged to about 5%, except beside narrow peaks and in dips. Those at the Fermi level are averaged over about 0.1 eV, so beside a steep edge they take in its tail.", "The rest of the states lies in shells that aren't named, such as most elements' outer s, or in no orbital, as between the atoms. Most metals' empty p shells aren't projected on, so their neighbours' counts and shares take in part of that weight."], "values": {"filled_shells": {"Nb 4d": {"electrons_per_atom": 4.3, "centre_eV": -2.73, "lower_mark_eV": -6.4, "upper_mark_eV": -0.7}, "Ge 4s": {"electrons_per_atom": 1.2, "centre_eV": -9.76, "lower_mark_eV": -10.9, "upper_mark_eV": -6.4}, "Ge 4p": {"electrons_per_atom": 2.8, "centre_eV": -3.8, "lower_mark_eV": -6.0, "upper_mark_eV": -2.0}, "B 2p": {"electrons_per_atom": 2.4, "centre_eV": -3.19, "lower_mark_eV": -5.3, "upper_mark_eV": -1.7}}, "states_at_the_fermi_level_per_eV_per_atom": 0.4, "mean_states_per_eV_per_atom_in_ranges_from_the_fermi_level": {"−1.5 to 0 eV": 0.43, "−0.3 to 0 eV": 0.31, "0 to 0.3 eV": 0.58, "0 to 1.5 eV": 0.7}, "shares_at_the_fermi_level_percent": {"Nb 4d": 87, "Ge 4p": 7, "B 2p": 1, "Ge 4s": 1, "the rest": 4}, "states_at_the_fermi_level_per_eV_per_atom_of_its_element": {"Nb 4d": 0.6, "Ge 4s": 0.007, "Ge 4p": 0.085, "B 2p": 0.05}}, "structure": {"cell": {"a": 7.696, "c": 5.324}, "sites": [["Nb", "2c", "1/3", "2/3", 0], ["Nb", "2d", "1/3", "2/3", 0.5], ["Nb", "6k", 0.2429, 0, 0.2488], ["Ge", "6k", 0.3959, 0, 0.7461], ["B", "1a", 0, 0, 0]], "relaxed_in": "r²SCAN", "starting_structure": "a guess, made by putting other elements into another crystal's structure, and relaxing or resizing it with learned potentials"}, "ground_state": {"method": "r²SCAN", "program": "our DFT code", "energy_above_hull_meV_per_atom": 0, "magnetic_order": "none"}, "notes_on_the_results": {"notes": ["Within 1.5 eV of the Fermi level the density of states, per eV and atom and averaged over about 0.1 eV, is highest (1.00) at +1.00 eV. Within 1.5 eV of the Fermi level it is lowest (0.28) at −0.15 eV."]}, "run_times": {"this_property": ["Our DFT code, r²SCAN single point with density of states (17 atoms, 252 k-points, 1,300-point k-mesh for the density of states): 43 s on 16 vCPUs (AMD EPYC)."]}}